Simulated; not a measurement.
{"material": "P3₂21 SiO₂(10-10) on F-43m SiC(110)", "family": "junctions of semiconductors and insulators", "design": {"substrate": "SiC", "film": "SiO2", "fit": 1}, "method": "One abrupt interface between two stoichiometric slabs in vacuum, at 0 K, with the film strained to the substrate. Indices are on the axes of each space group's standard setting. Each crystal was relaxed beforehand in r²SCAN+rVV10 in VASP. The learned potential PET-MAD ranked its faces and endings, and with D3 chose the arrangement, and but for magnetic metals and some other magnets set the film's thinning and inner displacements and each slab's far face, which DFT holds as they are. r²SCAN+rVV10 in our DFT code (PAW, 480 eV, dipole correction) relaxed up to 6 Å on each side of the interface, and the same atoms of each slab alone, for up to three pairs of endings. The values are those of the pair with the highest work of separation less the cost of its two cuts, which is the potential's less what the bare slabs gain in DFT. That pair's bare film is then compared, by its shape, with a table, made once beforehand, of the substrates that this library's calculations relaxed for the same cut of its face. Here the most like of them lies clearly above the lowest in a cell that tiles this one, of those with no more paired anions. So the film is also started from that lowest slab, strained to fit, and relaxed and run in the same way as the search's. It ends 0.21 J/m² lower, so the work of separation, the film's bare levels and the dipole are that film's. The field that carries the film's band edges to the interface in the joined cell is still fitted with the search's own film. Band edges are those of the unstrained bulk crystals in HSE06, plus any spin–orbit shift, lined up by the atoms' potentials in each slab's middle, and followed to the interface along any field there.", "check_against_measurements": {"summary": "The valence offsets were compared with published measurements on 103 pairs, whatever face was measured, and the conduction offsets on 40, many of them derived from measured gaps. They were 0.91 and 0.93 eV off (root mean square). Half of the valence offsets were within 0.38 eV, but 19 missed by over 1 eV, and the worst by 3.9 eV. Sorted afterwards, those with a face that is said to be made neutral by a partly filled plane, or with a warning of a field, did no better than predicting no change, and those with a gap of over 6 eV were about 1.2 eV off. The work and the dipole are unchecked. About a fifth of the library was added after this comparison: most of its magnets, ordered alloys and semimetals, every crystal of over 24 atoms, and those with Pr, Nd or a noble gas.", "properties": {"valence offset": {"bar": "missed, with a mean error in a change of 0.92 eV, against a bar of 0.35 and 1.76 for predicting no change", "least_change_taken_as_resolved": "0.95 eV"}, "conduction offset": {"bar": "missed, with a mean error in a change of 0.70 eV, against a bar of 0.35 and 1.42 for predicting no change", "least_change_taken_as_resolved": "0.95 eV"}}}, "known_limit": "Our DFT code often warns that a k-mesh, which is shifted off Γ, lacks the crystal's symmetry. For 107 bulk crystals with that warning, the HSE06 gaps were within 0.1 eV of VASP's. Its effect on the slabs is untested.", "warnings": ["Nothing tests how far the two crystals would react in time, or whether this interface could be grown. Other faces, endings or oxygen contents can give very different values."], "caution": "Some of these results are doubtful; see the notes after them.", "substrate": {"formula": "SiC", "space_group": "F-43m", "lattice_lengths_A": [4.35, 4.35, 4.35], "face": "(110)", "cells_in_the_ending": 1, "outer_planes_before_relaxing": "SiC, SiC at 1.5 Å", "on_the_relaxed_bare_face": "each element's outermost atom lies at a depth of 0.0 Å for C and 0.2 Å for Si", "hse06_gap_eV": 2.22, "r2scan_rvv10_gap_without_spin_orbit_coupling_eV": 1.68, "spin_orbit_coupling_included": false, "bare_ionisation_energy_eV": 6.71, "bare_electron_affinity_eV": 4.49}, "film": {"formula": "SiO2", "space_group": "P3_221", "lattice_lengths_A": [4.874, 4.874, 5.383], "face": "(10-10)", "cells_in_the_ending": 1, "outer_planes_before_relaxing": "O, SiO at 0.7 Å, SiO at 1.2 Å, O at 1.9 Å", "on_the_relaxed_bare_face": "each element's outermost atom lies at a depth of 0.0 Å for O and 1.2 Å for Si", "note": "The lattice lengths are the unstrained crystal's, and the bare levels the strained film's.", "hse06_gap_eV": 7.86, "r2scan_rvv10_gap_without_spin_orbit_coupling_eV": 6.59, "spin_orbit_coupling_included": false, "bare_ionisation_energy_eV": null, "bare_electron_affinity_eV": null}, "fit": "3 cells of SiO₂(10-10) on 6 of SiC(110), with [0001] along [1-1-2], in 80.3 Å² and 279 atoms; the film is strained by +3.1% and −1.0% in the plane and −0.3% along its normal", "values": {"valence_offset_eV": -2.6, "conduction_offset_eV": 3.04, "work_of_separation_J_per_m2": 2.6, "shortest_distance_across_A": 1.51, "interface_dipole_eV": null, "alignment": "straddling (type I), with the lower conduction edge in SiC and the higher valence edge in SiC"}, "standard_errors": {}, "definitions": {"valence_offset_eV": "The film's valence edge less the substrate's.", "conduction_offset_eV": "The film's conduction edge less the substrate's.", "work_of_separation_J_per_m2": "The energy to part the interface into two relaxed slabs, with the film still strained.", "shortest_distance_across_A": "The shortest distance between an atom of the substrate and one of the film.", "interface_dipole_eV": "How far joining raises the film's levels against the substrate's, from where a common vacuum level puts them."}, "search": ["the learned potential PET-MAD, with D3's dispersion, relaxed 64 placings of 2 pairs of endings, and has a work of separation of 2.76 J/m² for this one, against its own bare slabs", "SiC ends, before relaxing and in one cell of its face, in SiC, SiC at 1.5 Å", "SiO₂ ends, before relaxing and in one cell of its face, in O, SiO at 0.7 Å, SiO at 1.2 Å, O at 1.9 Å", "SiO₂ is chiral, and the search may have laid it in either hand"], "other_endings": ["with SiO₂ ending in O, Si at 0.6 Å, O at 1.1 Å, O at 1.7 Å, the search's own cells rank 0.50 J/m² behind in the same DFT, and that pair was taken no further"], "bonding": "shortest distance across 1.51 Å (O–C, the film's atom first); contacts within 1.17 times their covalent radii and 0.7 Å of both atoms' shortest: O–C 1.2 per nm² at 1.51 Å, O–Si 6.2 per nm² at 1.62–1.85 Å, Si–C 5.0 per nm² at 1.89–2.10 Å, Si–Si 1.2 per nm² at 2.28 Å", "structure": {"cell_A": [[3.076, 4.35, 0.0], [-12.305, 8.701, 0.0], [0.0, 0.0, 51.84]], "symbols": "Si C Si C Si C Si C Si C Si C Si C Si C Si C Si C Si C Si C Si C Si C Si C Si C Si C Si C Si C Si C Si C Si C Si C Si C Si C Si C Si C Si C Si C Si C Si C Si C Si C Si C Si C Si C Si C Si C Si C Si C Si C Si C Si C Si C Si C Si C Si C Si C Si C Si C Si C Si C Si C Si C Si C Si C Si C Si C Si C Si C Si C Si C Si C Si C Si C Si C Si C Si C Si C Si C Si C Si C O Si O O O Si Si O O O Si O O O Si Si O O O Si O O O Si Si O O O Si O O O Si Si O O O Si O O O Si Si O O O Si O O O Si Si O O O Si O O O Si Si O O O Si O O O Si Si O O O Si O O O Si Si O O O Si O O O Si Si O O O Si O O O Si Si O O O Si O O O Si Si O O O Si O O O Si Si O O O Si O O O Si Si O O O Si O O O Si Si O O", "substrate_atoms": 144, "positions_from_the_learned_potential_A": [[-7.69, 10.65, 6.75], [-9.23, 9.83, 6.51], [-9.23, 8.7, 7.98], [-10.77, 7.64, 8.02], [-7.69, 10.87, 9.59], [-9.23, 9.79, 9.57], [-9.23, 8.7, 11.11], [-10.77, 7.62, 11.11], [-7.69, 10.88, 12.64], [-9.23, 9.79, 12.64], [-9.23, 8.7, 14.18], [-10.77, 7.61, 14.18], [-7.69, 10.88, 15.72], [-9.23, 9.79, 15.72], [-9.23, 8.7, 17.26], [-10.77, 7.61, 17.26], [-7.69, 10.87, 18.82], [-9.22, 9.77, 18.81], [-9.22, 8.69, 20.36], [-7.69, 11.96, 20.38], [-7.71, 10.87, 21.95], [-9.24, 9.79, 21.89], [-9.2, 8.71, 23.42], [-10.9, 7.83, 23.41], [-4.62, 6.3, 6.75], [-6.15, 5.48, 6.51], [-6.15, 4.35, 7.98], [-4.62, 7.64, 8.02], [-4.62, 6.52, 9.59], [-6.15, 5.43, 9.57], [-6.15, 4.35, 11.11], [-4.62, 7.62, 11.11], [-4.61, 6.53, 12.64], [-6.15, 5.44, 12.64], [-6.15, 4.35, 14.18], [-4.61, 7.61, 14.18], [-4.61, 6.53, 15.72], [-6.15, 5.44, 15.72], [-6.15, 4.35, 17.26], [-4.61, 7.61, 17.26], [-4.62, 6.53, 18.8], [-6.16, 5.43, 18.81], [-3.08, 8.69, 20.35], [-4.62, 7.6, 20.36], [-4.6, 6.49, 21.89], [-6.13, 5.37, 21.93], [-3.0, 8.6, 23.47], [-4.58, 7.54, 23.53], [-7.69, 6.3, 6.75], [-6.15, 9.83, 6.51], [-6.15, 8.7, 7.98], [-7.69, 7.64, 8.02], [-7.69, 6.52, 9.59], [-6.15, 9.79, 9.57], [-6.15, 8.7, 11.11], [-7.69, 7.62, 11.11], [-7.69, 6.53, 12.64], [-6.15, 9.79, 12.64], [-6.15, 8.7, 14.18], [-7.69, 7.61, 14.18], [-7.69, 6.53, 15.72], [-6.15, 9.79, 15.72], [-6.15, 8.7, 17.26], [-7.69, 7.61, 17.26], [-7.7, 6.51, 18.81], [-6.16, 9.77, 18.81], [-6.18, 8.67, 20.34], [-7.7, 7.56, 20.39], [-7.71, 6.43, 21.95], [-6.19, 9.71, 21.89], [-6.19, 8.54, 23.39], [-7.72, 7.44, 23.55], [-1.54, 6.3, 6.75], [-3.08, 5.48, 6.51], [-3.08, 4.35, 7.98], [-4.62, 3.29, 8.02], [-1.54, 6.52, 9.59], [-3.08, 5.43, 9.57], [-3.08, 4.35, 11.11], [-4.62, 3.27, 11.11], [-1.54, 6.53, 12.64], [-3.08, 5.44, 12.64], [-3.08, 4.35, 14.18], [-1.54, 7.61, 14.18], [-1.54, 6.53, 15.72], [-3.08, 5.44, 15.72], [-3.08, 4.35, 17.26], [-1.54, 7.61, 17.26], [-1.54, 6.54, 18.79], [-3.08, 5.46, 18.78], [-3.07, 4.37, 20.29], [-4.61, 3.28, 20.34], [-1.51, 6.54, 21.87], [-3.05, 5.45, 21.84], [-3.01, 4.33, 23.32], [-4.5, 3.22, 23.48], [-10.77, 10.65, 6.75], [-0.0, 1.13, 6.51], [-0.0, 0.0, 7.98], [1.54, 3.29, 8.02], [-10.77, 10.87, 9.59], [-0.0, 1.08, 9.57], [-0.0, 0.0, 11.11], [1.54, 3.27, 11.11], [-10.77, 10.88, 12.64], [0.0, 1.09, 12.64], [-12.3, 8.7, 14.18], [1.54, 3.26, 14.18], [-10.77, 10.88, 15.72], [0.0, 1.09, 15.72], [-9.23, 13.05, 17.26], [1.54, 3.26, 17.26], [-10.75, 10.87, 18.78], [0.01, 1.1, 18.77], [0.0, 0.01, 20.28], [1.55, 3.28, 20.28], [1.54, 2.24, 21.87], [-0.02, 1.19, 21.74], [2.9, 4.42, 23.14], [1.49, 3.37, 23.26], [-1.54, 1.95, 6.75], [-0.0, 5.48, 6.51], [-0.0, 4.35, 7.98], [-1.54, 3.29, 8.02], [-1.54, 2.17, 9.59], [-0.0, 5.43, 9.57], [-0.0, 4.35, 11.11], [-1.54, 3.27, 11.11], [-1.54, 2.18, 12.64], [0.0, 5.44, 12.64], [0.0, 4.35, 14.18], [-1.54, 3.26, 14.18], [-1.54, 2.18, 15.72], [0.0, 5.44, 15.72], [0.0, 4.35, 17.26], [-1.54, 3.26, 17.26], [-1.53, 2.18, 18.78], [0.01, 5.46, 18.77], [0.02, 4.37, 20.27], [-1.53, 3.31, 20.29], [-1.53, 2.23, 21.8], [0.01, 5.51, 21.76], [0.03, 4.38, 23.22], [-1.46, 3.3, 23.34], [-7.03, 8.1, 45.33], [-2.74, 6.18, 44.2], [-5.47, 9.79, 43.77], [-3.86, 6.63, 43.12], [-6.2, 5.49, 42.61], [-7.77, 5.72, 42.37], [-4.71, 5.73, 42.06], [-8.04, 7.23, 41.86], [-5.26, 9.04, 41.27], [-4.75, 6.52, 40.65], [-4.83, 8.03, 40.09], [-3.37, 8.45, 39.53], [-5.94, 8.1, 38.92], [-8.2, 6.87, 38.36], [-5.66, 4.29, 38.13], [-6.7, 7.17, 37.83], [-5.87, 5.81, 37.6], [-3.2, 7.62, 37.05], [-6.79, 7.98, 36.44], [-2.78, 6.59, 35.88], [-5.42, 9.91, 35.32], [-3.89, 6.65, 34.71], [-6.15, 5.42, 34.16], [-7.71, 5.74, 33.92], [-4.65, 5.72, 33.62], [-7.92, 7.26, 33.39], [-5.25, 9.07, 32.84], [-4.74, 6.53, 32.23], [-4.83, 8.04, 31.67], [-3.37, 8.46, 31.11], [-5.94, 8.1, 30.5], [-8.2, 6.87, 29.95], [-5.66, 4.29, 29.71], [-6.69, 7.19, 29.4], [-5.87, 5.81, 29.2], [-3.15, 7.66, 28.55], [-6.67, 7.99, 27.99], [-3.02, 6.58, 27.38], [-5.18, 9.81, 26.71], [-4.37, 6.69, 26.45], [-5.92, 5.31, 24.77], [-8.34, 6.39, 25.28], [-4.55, 6.25, 24.91], [-8.97, 7.65, 26.03], [-6.22, 9.69, 24.52], [1.17, 2.3, 45.33], [-6.84, 9.08, 44.2], [2.74, 3.99, 43.77], [-7.96, 9.53, 43.12], [-10.3, 8.39, 42.61], [-11.87, 8.62, 42.37], [-8.81, 8.63, 42.06], [0.17, 1.43, 41.86], [-9.36, 11.94, 41.27], [-8.85, 9.42, 40.65], [-8.93, 10.93, 40.09], [-7.47, 11.35, 39.53], [-10.04, 11.0, 38.92], [0.01, 1.07, 38.36], [-9.76, 7.19, 38.13], [-10.8, 10.07, 37.83], [-9.97, 8.71, 37.6], [-7.3, 10.52, 37.05], [1.41, 2.18, 36.44], [-6.88, 9.49, 35.88], [2.78, 4.11, 35.32], [-7.99, 9.55, 34.71], [-10.25, 8.32, 34.16], [-11.81, 8.64, 33.92], [-8.75, 8.62, 33.62], [0.29, 1.46, 33.39], [-9.35, 11.97, 32.84], [-8.84, 9.43, 32.23], [-8.93, 10.94, 31.67], [-7.47, 11.36, 31.11], [-10.04, 11.0, 30.5], [0.01, 1.07, 29.95], [-9.76, 7.19, 29.71], [-10.8, 10.06, 29.46], [-10.0, 8.7, 29.16], [-7.13, 10.45, 28.66], [1.28, 2.24, 28.16], [-6.63, 9.51, 27.45], [2.55, 4.01, 26.85], [-7.87, 9.87, 26.46], [-10.53, 9.6, 26.18], [-11.79, 8.73, 25.74], [-9.04, 9.23, 25.62], [-0.3, 1.1, 24.68], [-8.29, 11.8, 24.79], [-2.93, 5.2, 45.33], [1.36, 3.28, 44.2], [-1.36, 6.89, 43.77], [0.24, 3.73, 43.12], [-2.1, 2.59, 42.61], [-3.67, 2.82, 42.37], [-0.6, 2.83, 42.06], [-3.93, 4.33, 41.86], [-1.16, 6.14, 41.27], [-0.65, 3.62, 40.65], [-0.73, 5.13, 40.09], [0.73, 5.55, 39.53], [-1.84, 5.2, 38.92], [-4.09, 3.97, 38.36], [-1.56, 1.39, 38.13], [-2.6, 4.27, 37.83], [-1.77, 2.91, 37.6], [0.9, 4.72, 37.05], [-2.69, 5.08, 36.44], [1.32, 3.69, 35.88], [-1.32, 7.01, 35.32], [0.21, 3.75, 34.71], [-2.04, 2.52, 34.16], [-3.61, 2.84, 33.92], [-0.55, 2.82, 33.62], [-3.82, 4.36, 33.39], [-1.15, 6.17, 32.84], [-0.64, 3.63, 32.23], [-0.73, 5.14, 31.67], [0.73, 5.56, 31.11], [-1.84, 5.2, 30.5], [-4.09, 3.97, 29.95], [-1.56, 1.39, 29.71], [-2.61, 4.29, 29.41], [-1.76, 2.92, 29.18], [0.82, 4.8, 28.53], [-2.76, 5.12, 28.01], [1.09, 3.62, 27.43], [-1.79, 6.9, 26.36], [0.02, 3.3, 26.22], [-2.43, 2.79, 25.8], [-0.8, 6.7, 25.11], [-0.98, 2.68, 25.08], [-3.22, 5.33, 24.62], [-0.31, 5.27, 24.56]], "relaxed_positions_A": [[-7.69, 10.65, 6.75], [-9.23, 9.83, 6.51], [-9.23, 8.7, 7.98], [-10.77, 7.64, 8.02], [-7.69, 10.87, 9.59], [-9.23, 9.79, 9.57], [-9.23, 8.7, 11.11], [-10.77, 7.62, 11.11], [-7.69, 10.88, 12.64], [-9.23, 9.79, 12.64], [-9.23, 8.7, 14.18], [-10.77, 7.61, 14.18], [-7.69, 10.88, 15.72], [-9.23, 9.79, 15.72], [-9.23, 8.7, 17.26], [-10.77, 7.61, 17.26], [-7.69, 10.87, 18.82], [-9.22, 9.77, 18.81], [-9.22, 8.69, 20.37], [-7.69, 11.96, 20.39], [-7.71, 10.87, 21.96], [-9.24, 9.79, 21.9], [-9.2, 8.71, 23.43], [-10.9, 7.83, 23.42], [-4.62, 6.3, 6.75], [-6.15, 5.48, 6.51], [-6.15, 4.35, 7.98], [-4.62, 7.64, 8.02], [-4.62, 6.52, 9.59], [-6.15, 5.43, 9.57], [-6.15, 4.35, 11.11], [-4.62, 7.62, 11.11], [-4.61, 6.53, 12.64], [-6.15, 5.44, 12.64], [-6.15, 4.35, 14.18], [-4.61, 7.61, 14.18], [-4.61, 6.53, 15.72], [-6.15, 5.44, 15.72], [-6.15, 4.35, 17.26], [-4.61, 7.61, 17.26], [-4.62, 6.53, 18.81], [-6.16, 5.43, 18.81], [-3.08, 8.69, 20.36], [-4.62, 7.6, 20.37], [-4.6, 6.49, 21.91], [-6.13, 5.37, 21.94], [-3.0, 8.61, 23.49], [-4.58, 7.55, 23.55], [-7.69, 6.3, 6.75], [-6.15, 9.83, 6.51], [-6.15, 8.7, 7.98], [-7.69, 7.64, 8.02], [-7.69, 6.52, 9.59], [-6.15, 9.79, 9.57], [-6.15, 8.7, 11.11], [-7.69, 7.62, 11.11], [-7.69, 6.53, 12.64], [-6.15, 9.79, 12.64], [-6.15, 8.7, 14.18], [-7.69, 7.61, 14.18], [-7.69, 6.53, 15.72], [-6.15, 9.79, 15.72], [-6.15, 8.7, 17.26], [-7.69, 7.61, 17.26], [-7.7, 6.51, 18.82], [-6.16, 9.77, 18.81], [-6.18, 8.67, 20.35], [-7.7, 7.56, 20.4], [-7.71, 6.43, 21.97], [-6.19, 9.71, 21.9], [-6.19, 8.55, 23.41], [-7.72, 7.44, 23.56], [-1.54, 6.3, 6.75], [-3.08, 5.48, 6.51], [-3.08, 4.35, 7.98], [-4.62, 3.29, 8.02], [-1.54, 6.52, 9.59], [-3.08, 5.43, 9.57], [-3.08, 4.35, 11.11], [-4.62, 3.27, 11.11], [-1.54, 6.53, 12.64], [-3.08, 5.44, 12.64], [-3.08, 4.35, 14.18], [-1.54, 7.61, 14.18], [-1.54, 6.53, 15.72], [-3.08, 5.44, 15.72], [-3.08, 4.35, 17.26], [-1.54, 7.61, 17.26], [-1.54, 6.53, 18.8], [-3.08, 5.45, 18.78], [-3.07, 4.37, 20.3], [-4.61, 3.28, 20.34], [-1.51, 6.54, 21.88], [-3.05, 5.45, 21.85], [-3.02, 4.34, 23.33], [-4.5, 3.22, 23.5], [-10.77, 10.65, 6.75], [-0.0, 1.13, 6.51], [-0.0, 0.0, 7.98], [1.54, 3.29, 8.02], [-10.77, 10.87, 9.59], [-0.0, 1.08, 9.57], [-0.0, 0.0, 11.11], [1.54, 3.27, 11.11], [-10.77, 10.88, 12.64], [0.0, 1.09, 12.64], [-12.3, 8.7, 14.18], [1.54, 3.26, 14.18], [-10.77, 10.88, 15.72], [0.0, 1.09, 15.72], [-9.23, 13.05, 17.26], [1.54, 3.26, 17.26], [-10.76, 10.87, 18.79], [0.01, 1.1, 18.77], [0.0, 0.01, 20.3], [1.56, 3.27, 20.29], [1.53, 2.23, 21.89], [-0.02, 1.18, 21.76], [2.89, 4.42, 23.16], [1.48, 3.36, 23.3], [-1.54, 1.95, 6.75], [-0.0, 5.48, 6.51], [-0.0, 4.35, 7.98], [-1.54, 3.29, 8.02], [-1.54, 2.17, 9.59], [-0.0, 5.43, 9.57], [-0.0, 4.35, 11.11], [-1.54, 3.27, 11.11], [-1.54, 2.18, 12.64], [0.0, 5.44, 12.64], [0.0, 4.35, 14.18], [-1.54, 3.26, 14.18], [-1.54, 2.18, 15.72], [0.0, 5.44, 15.72], [0.0, 4.35, 17.26], [-1.54, 3.26, 17.26], [-1.53, 2.18, 18.78], [0.01, 5.46, 18.77], [0.02, 4.37, 20.29], [-1.54, 3.31, 20.3], [-1.54, 2.22, 21.81], [0.01, 5.5, 21.78], [0.02, 4.38, 23.24], [-1.47, 3.3, 23.36], [-7.02, 8.1, 45.33], [-2.73, 6.19, 44.21], [-5.46, 9.79, 43.77], [-3.85, 6.63, 43.13], [-6.19, 5.5, 42.62], [-7.76, 5.72, 42.38], [-4.7, 5.73, 42.07], [-8.03, 7.23, 41.87], [-5.25, 9.04, 41.27], [-4.74, 6.52, 40.66], [-4.82, 8.03, 40.09], [-3.36, 8.45, 39.54], [-5.93, 8.1, 38.93], [-8.19, 6.87, 38.37], [-5.65, 4.3, 38.14], [-6.69, 7.18, 37.84], [-5.86, 5.81, 37.61], [-3.19, 7.62, 37.06], [-6.78, 7.98, 36.45], [-2.77, 6.59, 35.89], [-5.41, 9.91, 35.33], [-3.88, 6.65, 34.72], [-6.14, 5.42, 34.16], [-7.7, 5.75, 33.93], [-4.64, 5.73, 33.63], [-7.91, 7.26, 33.4], [-5.24, 9.07, 32.85], [-4.73, 6.53, 32.24], [-4.82, 8.04, 31.68], [-3.36, 8.46, 31.12], [-5.93, 8.1, 30.51], [-8.19, 6.87, 29.95], [-5.65, 4.3, 29.72], [-6.69, 7.19, 29.41], [-5.86, 5.81, 29.21], [-3.15, 7.66, 28.57], [-6.67, 7.99, 28.0], [-3.02, 6.59, 27.38], [-5.18, 9.82, 26.72], [-4.38, 6.69, 26.47], [-5.93, 5.33, 24.78], [-8.34, 6.4, 25.28], [-4.56, 6.26, 24.92], [-8.95, 7.66, 26.06], [-6.24, 9.71, 24.53], [1.18, 2.3, 45.33], [-6.83, 9.09, 44.21], [2.75, 3.99, 43.77], [-7.95, 9.53, 43.13], [-10.29, 8.4, 42.62], [-11.86, 8.62, 42.38], [-8.8, 8.63, 42.07], [0.17, 1.43, 41.87], [-9.35, 11.94, 41.27], [-8.84, 9.42, 40.66], [-8.92, 10.93, 40.09], [-7.46, 11.35, 39.54], [-10.03, 11.0, 38.93], [0.02, 1.07, 38.37], [-9.75, 7.2, 38.14], [-10.79, 10.08, 37.84], [-9.96, 8.71, 37.61], [-7.3, 10.52, 37.06], [1.42, 2.18, 36.45], [-6.87, 9.49, 35.89], [2.79, 4.11, 35.33], [-7.98, 9.55, 34.72], [-10.24, 8.32, 34.16], [-11.8, 8.65, 33.93], [-8.74, 8.63, 33.63], [0.29, 1.46, 33.4], [-9.35, 11.97, 32.85], [-8.83, 9.43, 32.24], [-8.92, 10.95, 31.68], [-7.47, 11.36, 31.12], [-10.03, 11.0, 30.51], [0.02, 1.07, 29.95], [-9.75, 7.2, 29.72], [-10.8, 10.07, 29.46], [-10.0, 8.7, 29.16], [-7.13, 10.43, 28.69], [1.31, 2.25, 28.17], [-6.63, 9.52, 27.46], [2.56, 4.03, 26.88], [-7.87, 9.89, 26.49], [-10.53, 9.62, 26.17], [-11.79, 8.74, 25.75], [-9.04, 9.25, 25.64], [-0.32, 1.1, 24.7], [-8.3, 11.81, 24.81], [-2.92, 5.2, 45.33], [1.37, 3.29, 44.21], [-1.36, 6.89, 43.77], [0.25, 3.73, 43.13], [-2.09, 2.6, 42.62], [-3.66, 2.82, 42.38], [-0.6, 2.83, 42.07], [-3.93, 4.33, 41.87], [-1.15, 6.14, 41.27], [-0.64, 3.62, 40.66], [-0.72, 5.13, 40.09], [0.74, 5.55, 39.54], [-1.83, 5.2, 38.93], [-4.09, 3.97, 38.37], [-1.55, 1.4, 38.14], [-2.59, 4.28, 37.84], [-1.76, 2.91, 37.61], [0.91, 4.72, 37.06], [-2.68, 5.08, 36.45], [1.33, 3.69, 35.89], [-1.31, 7.01, 35.33], [0.22, 3.75, 34.72], [-2.04, 2.52, 34.16], [-3.6, 2.85, 33.93], [-0.54, 2.83, 33.63], [-3.81, 4.36, 33.4], [-1.14, 6.17, 32.85], [-0.63, 3.63, 32.24], [-0.72, 5.14, 31.68], [0.74, 5.56, 31.12], [-1.83, 5.2, 30.51], [-4.09, 3.97, 29.95], [-1.55, 1.4, 29.72], [-2.6, 4.3, 29.41], [-1.75, 2.93, 29.2], [0.81, 4.8, 28.56], [-2.75, 5.12, 28.02], [1.09, 3.63, 27.44], [-1.79, 6.91, 26.37], [0.01, 3.29, 26.26], [-2.44, 2.78, 25.81], [-0.81, 6.71, 25.11], [-0.99, 2.7, 25.09], [-3.24, 5.34, 24.63], [-0.33, 5.26, 24.59]], "largest_force_eV_per_A": 0.049}, "notes_on_the_results": {"warnings": ["Alone, the slab of SiC has states deep in its gap, as a face that isn't fully reconstructed does. Its bare levels, the dipole and the work may therefore be far from a real surface's, and so may the line-up where the crystals hardly bond.", "The joined cell has rearranged, moving an atom of O in SiO₂ by 1.6 Å, and another search could end elsewhere.", "The crystals have begun to react or mix, and the values include that. These atoms have lost at least half of their shortest bonds to their own crystal, and are bonded to the other: 2 O of SiO₂ (from Si to Si).", "Alone, the slab of SiO₂ has rearranged, moving an atom of O by 2.0 Å. Its bare levels are that slab's, and the work is measured against it.", "The joined cell is the search's own, and wasn't started again from the lower bare film, so it may not be the lowest. A lower one would have a higher work, and could have another line-up and dipole.", "The comparison with measurements had each search's own bare slabs and joined cell, so it doesn't test a work that is found this way."], "why_null": "Values of bare_ionisation_energy_eV, bare_electron_affinity_eV and interface_dipole_eV that aren't known to be sound are left out."}, "run_times": ["structure search with the learned potential PET-MAD and D3 (279 atoms): 1,632 s on 16 vCPUs (AMD EPYC).", "r²SCAN+rVV10 potentials and edges of a bulk crystal in our DFT code, 2 runs (2 to 9 atoms): 6 to 8 s each on 16 vCPUs (AMD EPYC, Intel Xeon).", "HSE06 band edges of a bulk crystal in our DFT code, 2 runs (2 to 9 atoms): 8 to 16 s each on 16 vCPUs (AMD EPYC, Intel Xeon).", "r²SCAN+rVV10 relaxation of a slab in our DFT code, 5 runs (135 to 279 atoms): 86 to 902 s each on 16 vCPUs (AMD EPYC).", "r²SCAN+rVV10 single point of a slab in our DFT code, 5 runs (135 to 279 atoms): 36 to 335 s each on 16 vCPUs (AMD EPYC, Intel Xeon).", "r²SCAN+rVV10 relaxation of the film that starts from the table's slab in our DFT code (135 atoms): 204 s on 16 vCPUs (Intel Xeon).", "r²SCAN+rVV10 single point of the film that starts from the table's slab in our DFT code (135 atoms): 111 s on 16 vCPUs (Intel Xeon).", "HSE06 band edges of SiC, at listed points and over the zone, in our DFT code (2 atoms): 7 s on 16 vCPUs (Intel Xeon).", "HSE06 band edges of SiO₂, at listed points and over the zone, in our DFT code (9 atoms): 8 s on 16 vCPUs (AMD EPYC)."]}